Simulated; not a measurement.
{"film": "amorphous In–Ga oxide (In:Ga = 3:1)", "defect": "one F in place of an O", "series": "F atoms in place of O in amorphous In–Ga oxide (In:Ga = 3:1), from site to site", "method": "Plane-wave PAW DFT in our DFT code, at the one k-point (¼, ¼, ¼) and at the film's own fixed lattice. r²SCAN found the structures, with the middle of a smooth cutoff at 330 eV in the searches and then at 540 eV. HSE06, DD-PBE0 and HISS are single points at those structures, at 510 eV. DD-PBE0 has 1/ε∞ = 0.255 of exact exchange, by the film's calculated ε∞, and HISS is a double range-separated hybrid. An even number of electrons was relaxed without spin, and then tested for a lower magnetic state in r²SCAN, but not in the hybrids. \"HSE06, relaxed\" is no single point, but has each structure converged again in HSE06. At each charge DFT relaxed starting structures about the site. Where a first round of those gave a form of the wanted sort, with an even number of electrons, a learned potential proposed more. The lowest form of that sort was taken, which needn't be the lowest in the cell. Where hops were searched, it then settled, step by step, into any lower minimum that it reaches with its charge kept, either over less than 0.2 eV or, if that minimum is no hop away, by a way no higher than its lowest hop. The film wasn't annealed about it. At +1 it's the ion F⁻ at the chosen O's site, or within 2.5 Å of it. At −1, r²SCAN searched for a form that traps two further electrons on metals, of which one lies within 4.2 Å of that site or of the ion. Where there is none, or the level (+1/−1) lies over the conduction edge, it's a shallow donor as far as this search shows, and any such trap is at most metastable. Its starts had the ion at or beside its site, so that form and level are for an ion that has had no time to diffuse away. Parting into a neutral vacancy and a distant ion is often lower, and is estimated apart, where both were calculated. That adds the vacancy's formation energy to that of the added ion that is its cell's lowest in r²SCAN, with no interaction or barrier. Charge 0 wasn't searched, since all three traps of one electron that we tested gave it to the band in a larger cell. A hop moves the defect by over 1.5 Å, or changes which anions are bonded to each other. It keeps its charge all the way, and in r²SCAN has a barrier back of at least 0.15 eV. Ways on which the charge leaves for a band weren't aimed at, and don't count. A move of under 2.5 Å counts only if the ion both loses a metal and gains one. Changing places with an O was hardly searched. A hop may only cross the void that it's in, and leaving that can take several times as much, so the lowest doesn't show how mobile it is. Its hops were aimed at places between the film's atoms. Most leave its own site vacant, though an O may move in. Those by way of a second vacancy, which may be far lower, weren't searched. A hop's barrier is r²SCAN's highest saddle over the start, with no zero-point energy or correction for images. Where it has several, those within 0.1 eV of that one were tested too, and some lower ones, as where its prefactor is large. Its rate adds the waiting time over any of them that lengthens the wait by a quarter or more in some method. An untested one may still be the slowest. A rate is along that one way, and counts no time in any minimum but the start. A hop's end may fall further. A single hop may be undone, so these aren't the activation energies of diffusion. Climbing-image nudged elastic bands (NEBs) ran towards the likeliest neighbouring minima. A saddle was sought at each hump, and any that converged was relaxed down both sides, until saddles, or NEBs with no hump, joined the two ends, or a few rounds had run. The lowest hops found are given, with each sort of end in turn. Rates are from harmonic transition-state theory with quantum modes and no thermal expansion, times Skodje and Truhlar's tunnelling factor for a parabolic barrier. A prefactor is one saddle's rate divided by exp(−barrier/kT), so it includes the zero-point energy, which the barrier leaves out. Every method's rate has r²SCAN's prefactor, in which any other mode within 15 cm⁻¹ of zero counts as 15. The modes are the whole cell's, at the lower cutoff. Structures and charges are r²SCAN's. A way that was still unjoined after a few rounds of NEBs was dropped, unless those put it under every joined hop, in which case more were run. In, Ga and Zn count as bonded to O, F or N within 2.65, 2.35 and 2.5 Å, and to Cl within 0.35 more. Two anions are bonded within 2.1 Å, or 2.3 with Cl. A metal's count of O leaves out an added O₂. Its bond to O is broken or made if it passes that length by 0.15 Å on both sides.", "film's_making": "The film is modelled by 8 cubic, periodic and stoichiometric cells of 180 atoms, with no surface and no hydrogen of their own. A learned potential cooled each from a melt, at 10 K/ps from 1,900 to 700 K, at no pressure. r²SCAN relaxed the cells to zero pressure, though a cube keeps a shear stress of about 1 GPa, and aged them: it put a vacancy (neutral, and +2) or a proton at each O, or a hydride beside each metal atom, relaxed, undid that and relaxed again, and kept any form that was over 0.04 eV lower with no O–O or metal–metal bond. A wider search can still find lower ones. A sputtered or ALD film isn't made so, and its structure may differ.", "known_errors": "At 14 sites of seven such defects in two compositions, r²SCAN's search was repeated with about twice the starts and paths. Two, of F and Cl in an O's place, found lower starts and hadn't ended. Of the others' 14 lowest barriers, eight stayed within 0.05 eV, and six fell, by 3 to 23%, so a lower hop is often missed. Converged again in cells four times as large, in r²SCAN at the lower cutoff, 13 barriers moved by 0.06 eV (root mean square; 4% of their mean), and one of them by about 20%. Another, which moves 26 atoms, didn't converge there. At the same structures, 94 r²SCAN barriers, none of them O₂'s, differed in VASP by 0.05 eV (root mean square; 4% of their mean), and the oxide ion's by 9%. Against the RPA at the same structures, 131 barriers of F, Cl, N₂ and the oxide ion differed by 8% in r²SCAN, 4% in HSE06, 5% in DD-PBE0 and 14% in HISS (root mean squares, over their mean of 1.3 eV). These defects' prefactors weren't tested, and nor was the harmonic approximation.", "lab_check": "We know of no measured barrier or rate that is surely this defect's, so these values are unchecked.", "cell": {"atoms": "In54 Ga18 O108", "side_Å": 13.21, "film's_density_g/cm³": 6.51}, "site": "cell 5, site 78 (In3Ga), an O that was chosen at random, apart from its cell's others", "charges": [{"charge": "+1", "start": {"it_is": "a fluoride ion", "its_anions": [{"atom": "F", "its_metals_(and_how_many_O_each_has)": "In at 2.13 Å (5 O), In at 2.14 Å (4 O), Ga at 2.18 Å (5 O), In at 2.50 Å (4 O)", "Bader_charge_e": -0.8}]}, "search": "18 relaxations at neighbouring places, 18 NEBs and 17 saddles, some of which may be the same", "hops": [{"hop": "F moves to another place", "its_move_Å": 3.63, "its_metals": {"kept": "In", "lost": "In2Ga", "gained": "In2"}, "from_its_site_at_the_start_and_the_end_Å": [0.1, 3.7], "an_O_ends_within_1_Å_of_where_it_was": false, "saddles_on_the_way": 2, "film's_change": {"furthest_move": "F by 3.63 Å", "move_over_0.5_Å": "1 F and 6 O", "bonds_broken": "4 In–O", "bonds_made": "3 In–O and 1 Ga–O"}, "saddle": {"its_unstable_mode_moves_most": "F", "its_anions": [{"atom": "F", "its_metals_(and_how_many_O_each_has)": "In at 2.10 Å (5 O), In at 2.26 Å (4 O), In at 2.41 Å (4 O)", "Bader_charge_e": -0.8}], "atoms_within_3.5_Å_of_the_moving_F_xyz": "F 0.00 0.00 0.00; In 0.59 -0.83 -1.83; In 0.67 1.61 1.43; In 0.85 -1.65 1.53; O 0.08 -0.08 2.59; O 1.15 2.29 -0.48; O 0.15 -2.65 -0.13; O -0.83 0.74 -2.68; In -0.65 2.47 -1.55; O 2.38 -1.72 -1.23; O -2.96 -0.89 -1.12; In -1.89 -2.67 -0.76; O -0.91 -2.05 -2.60; O -2.42 1.36 2.08", "imaginary_wavenumber_cm⁻¹": 53}, "end": {"it_is": "a fluoride ion", "its_anions": [{"atom": "F", "its_metals_(and_how_many_O_each_has)": "In at 2.14 Å (5 O), In at 2.24 Å (5 O), In at 2.34 Å (5 O)", "Bader_charge_e": -0.79}]}, "end_over_the_start_eV": {"r²SCAN": 0.26, "HSE06": 0.34, "DD-PBE0": 0.35, "HISS": 0.53, "HSE06, relaxed": 0.33}, "barrier_eV": {"r²SCAN": 1.45, "HSE06": 1.5, "DD-PBE0": 1.51, "HISS": 1.65, "HSE06, relaxed": 1.5}, "barrier's_range_across_methods": {"eV": 0.2, "percent_of_their_mean": 13}, "zero-point_change_eV": -0.03, "rates": {"100 °C": {"prefactor_THz": 8.2, "log10_of_the_rate_per_second": {"r²SCAN": -6.7, "HSE06": -7.4, "DD-PBE0": -7.5, "HISS": -9.4, "HSE06, relaxed": -7.4}, "range_in_decades": 2.7}, "250 °C": {"prefactor_THz": 7.5, "log10_of_the_rate_per_second": {"r²SCAN": -1.1, "HSE06": -1.6, "DD-PBE0": -1.7, "HISS": -3.0, "HSE06, relaxed": -1.6}, "range_in_decades": 1.9}, "400 °C": {"prefactor_THz": 7.3, "log10_of_the_rate_per_second": {"r²SCAN": 2.0, "HSE06": 1.6, "DD-PBE0": 1.6, "HISS": 0.5, "HSE06, relaxed": 1.6}, "range_in_decades": 1.5}}}], "barriers_of_the_other_hops_that_were_found,_in_r²SCAN_at_the_lower_cutoff_eV": [1.53, 2.04, 2.35, 2.9], "notes": ["r²SCAN's search also met a minimum 0.26 eV under the start, with the defect 3.2 Å away and 2 of the atoms moved by over 0.5 Å."]}], "note_on_the_runs": "A run of rough relaxations has up to four, with the time of all and the steps of the longest.", "run_times": ["rough r²SCAN relaxations of a search, in our DFT code, 5 runs (180 atoms): 688 to 1,099 s each on 4 vCPUs (AMD EPYC, Intel Xeon).", "rough r²SCAN bands, with their saddles and descents, in our DFT code, 18 runs (180 atoms): 315 to 4,780 s each on 4 vCPUs (AMD EPYC, Intel Xeon).", "r²SCAN saddle search and single point, in our DFT code (180 atoms): 364 s on 8 vCPUs (AMD EPYC).", "single points in HSE06, DD-PBE0, HISS, with the search for lower states, in our DFT code, 2 runs (180 atoms): 44 to 50 s each on one H100.", "HSE06 saddle search and single point, in our DFT code (180 atoms): 40 s on one H100.", "r²SCAN relaxation and single point, in our DFT code (180 atoms): 285 s on 8 vCPUs (AMD EPYC).", "HSE06 relaxation and single point, in our DFT code (180 atoms): 23 s on one H100.", "the whole cell's rough r²SCAN force constants, by finite differences, in our DFT code, 2 runs (180 atoms): 241 to 295 s each on one H100."]}